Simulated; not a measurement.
{"property": "nucleation of a metal on a surface: a small cluster, flat against heaped", "metal": "Ru", "atoms": 6, "substrate": "bare RuO₂(110)", "series": ["Ru clusters on bare RuO₂(110), by the number of atoms", "Clusters of 6 atoms on bare RuO₂(110), by the metal", "Clusters of 6 Ru atoms, by the substrate"], "slab": "The slab was cut from the bulk crystal, with 3 trilayers. The lowest is held at the bulk's places. Its cell has 108 atoms. This slab's lowest state is magnetic in r²SCAN+rVV10, and more weakly so in RPBE, which wasn't checked against a measurement.", "method": "Plane-wave PAW DFT, with a dipole correction, a 3×3 k-mesh and 0.15 eV of Gaussian smearing, from which the energies are extrapolated to none. PBEsol (cutoff 510 eV) chose the structures. r²SCAN+rVV10 (570 eV) and RPBE (510 eV) relaxed those again wherever they give a value, with no wider search. All are on r²SCAN+rVV10's lattice. In the DFT code each final energy had a search for lower electronic states with collinear spins, which doesn't try every magnetic order. There is no spin–orbit, zero-point or thermal term, and no vibrations were calculated. The free atom is in each method's lowest state, which needn't be the real atom's.", "search": "The learned potentials PET-MAD-S v1.6.0 and PET-OMat-S v1.0.0 (with D3) and a third one relaxed 490 random, grown and altered starts, and any that split or came within 4.3 Å of its periodic image was dropped. PBEsol at 450 eV on a 2×2 k-mesh shifted off Γ began to relax 23 of their low structures, and went on with 6, of which 3 had the full settings. A potential also chose some of the relaxations' steps, but every structure here ends on DFT's own forces (at most 0.06 eV/Å, or 0.08 in the other relaxed methods).", "definitions": "A cluster is heaped if an atom sits on top of others, or stands over 1.2 Å above one and clearly further from the slab, so an upright one counts. Any other is called flat, and can be tilted, puckered or even three-dimensional. Either may be a saddle. One under which a bond of the slab has parted counts apart, as reacted. Reactions, alloying and defects weren't searched for. But for their difference, the energies are of the lower of flat and heaped, and a positive binding is a gain.", "known_errors": "This method missed our own marks against measurements. In r²SCAN+rVV10, dimers' binding on metals had a median error of 47% (0.09 eV; always guessing the measured median gives 34%), too strong in 6 of 14, with the right sign in 10 of 11 changes over 0.1 eV. Lone atoms' binding, nearly all on metals, had a median error of 26% (0.53 eV; always guessing the measured median gives 15%), too strong in 21 of 26, with the right sign in 48 of 62 changes over 0.1 eV. Whether the flat cluster of six is the lower gave the observed wetting in 50 of 59 pairs, and wrongly said 'wets' in 9 and 'does not wet' in 0, while guessing that metals alone are wetted gets 50. No nitride, silica or passivated face was among these. A search of twice the effort from another seed, on 25 random pairs of this sort, ended over 0.1 eV lower for 8 of 129 structures and as much higher for 1 (by at most 1.2 eV, or 11% of that one's binding against free atoms). It found 6 forms that the first hadn't, and missed 3. With a denser mesh (and a metal one layer thicker) or a wider sheet, the binding per atom of 12 clusters of four against free atoms moved by at most 0.09 eV (2%). Heaped less flat moved by at most 0.11 eV (10% of its mean size), but for one case whose new search missed the lowest heap, by 2.0 eV.", "doubts": ["Some of these results are doubtful; see the notes after them."], "energies_eV": {"heaped less flat, for the whole cluster (positive if flat is lower)": {"PBEsol": -0.89, "r²SCAN+rVV10": -0.69, "RPBE": -1.91}, "binding per atom, against lone adatoms": {"PBEsol": 1.44, "r²SCAN+rVV10": 1.51, "RPBE": 1.58}, "binding of the last atom, against a lone adatom": {"PBEsol": 2.09, "r²SCAN+rVV10": 2.09, "RPBE": 2.51}, "energy per atom over the bulk metal": {"PBEsol": 1.63, "r²SCAN+rVV10": 1.57, "RPBE": 1.38}, "binding per atom, against free atoms": {"PBEsol": 6.14, "r²SCAN+rVV10": 5.1, "RPBE": 4.6}, "binding against two clusters, of 4 and 2 atoms": {"PBEsol": 2.38, "r²SCAN+rVV10": 2.03, "RPBE": 2.99}, "binding against two clusters, of 3 and 3 atoms": {"PBEsol": 2.69, "r²SCAN+rVV10": 2.66, "RPBE": 3.5}}, "agreement_on_the_sign": {"heaped less flat, for the whole cluster (positive if flat is lower)": "all 3 methods agree", "binding per atom, against lone adatoms": "all 3 methods agree"}, "structures_in_PBEsol": {"surface_cell_ang": [[11.25, 0.0], [-4.16, 10.45]], "flat": {"shape": "planar", "raised_atoms": 0, "distances_between_neighbours_ang": [2.28, 2.39, 2.43, 2.43, 2.49, 2.56, 2.63, 2.82, 2.91], "each_atom's_nearest_in_the_slab_ang": ["O 1.96, O 2.15", "O 1.99", "O 1.95, O 2.06", "O 1.93, O 1.99", "O 1.95", "O 1.99"], "heights_over_the_clean_slab's_highest_atom_but_H_ang": [0.71, 0.98, 0.74, 0.4, 0.97, 1.14], "largest_move_of_a_slab_atom_but_H_ang": 0.48, "bader_charge_e": 2.71, "atoms'_Hirshfeld_moments_muB": [0.0, 0.0, 0.0, 0.0, 0.0, 0.0], "moment_of_the_cell_muB": 3.9, "work_function_eV": 4.59, "binding_within_the_cluster_lifted_off_and_frozen_eV": 20.91, "binding_of_that_frozen_cluster_to_the_slab_eV": 15.05, "distance_to_its_periodic_image_ang": 5.5, "atoms_from_its_middle_ang": ["Ru 1.01 0.82 -0.11", "Ru -0.88 -0.63 0.16", "Ru -1.16 2.17 -0.09", "Ru -3.03 0.35 -0.42", "Ru 1.15 -2.08 0.14", "Ru 2.90 -0.63 0.32"], "nearest_slab_atoms_ang": ["O -4.63 -0.73 -0.58", "O 0.77 -3.84 -0.61", "O -0.88 2.05 -2.02", "O 1.50 2.60 -0.77", "O -1.77 -2.17 -0.73", "O -2.23 0.05 -2.22", "O 3.93 0.78 -0.64", "O -1.14 4.15 -0.64", "O 1.75 0.31 -2.07", "Ru -2.90 2.02 -2.12", "Ru 2.37 -1.58 -1.98", "Ru -0.25 0.13 -2.18", "Ru -3.31 -1.62 -1.97", "O 0.38 -1.72 -2.27", "Ru 0.30 3.68 -1.95", "O 4.36 -1.48 -1.93", "O -4.86 1.85 -2.00", "Ru 2.91 1.91 -1.99", "Ru -0.67 -3.30 -1.95", "O 3.01 -3.48 -1.91", "Ru -5.87 0.17 -1.91", "O -4.59 -0.71 -3.17", "O -3.47 3.85 -1.90"]}, "heaped": {"shape": "three-dimensional", "raised_atoms": 2, "distances_between_neighbours_ang": [2.22, 2.22, 2.25, 2.35, 2.35, 2.37, 2.37, 2.47, 2.47, 3.25, 3.25, 3.26, 3.26], "each_atom's_nearest_in_the_slab_ang": ["O 1.95", "O 2.00", "O 4.10", "O 2.00", "O 1.95", "O 4.10"], "heights_over_the_clean_slab's_highest_atom_but_H_ang": [1.04, 1.07, 3.07, 1.08, 1.04, 3.07], "largest_move_of_a_slab_atom_but_H_ang": 0.31, "bader_charge_e": 1.8, "atoms'_Hirshfeld_moments_muB": [0.0, 0.0, 0.0, 0.0, 0.0, 0.0], "moment_of_the_cell_muB": 2.6, "work_function_eV": 3.92, "binding_within_the_cluster_lifted_off_and_frozen_eV": 25.53, "binding_of_that_frozen_cluster_to_the_slab_eV": 11.32, "distance_to_its_periodic_image_ang": 8.0, "atoms_from_its_middle_ang": ["Ru -0.09 1.65 -0.69", "Ru 1.65 0.26 -0.65", "Ru 0.87 -0.71 1.34", "Ru -1.65 -0.27 -0.65", "Ru 0.09 -1.65 -0.69", "Ru -0.87 0.71 1.34"], "nearest_slab_atoms_ang": ["O 0.33 3.34 -1.56", "O -0.34 -3.34 -1.56", "O 2.91 1.52 -1.57", "O -2.91 -1.52 -1.57", "Ru 1.27 -0.88 -2.93", "Ru -1.28 0.88 -2.93", "O 0.69 1.02 -3.17", "O -0.70 -1.02 -3.17", "O 3.26 -0.78 -2.86", "O -3.27 0.78 -2.86", "Ru 1.77 2.59 -2.89", "Ru -1.77 -2.59 -2.89", "O 1.93 -2.75 -2.87", "O -1.94 2.75 -2.87"]}}, "lone_adatom": {"binding_against_the_free_atom_eV": {"PBEsol": 4.7, "r²SCAN+rVV10": 3.59, "RPBE": 3.02}, "in_PBEsol": {"each_atom's_nearest_in_the_slab_ang": ["O 1.91, O 1.92"], "heights_over_the_clean_slab's_highest_atom_but_H_ang": [0.4], "largest_move_of_a_slab_atom_but_H_ang": 0.27, "bader_charge_e": 0.73, "atoms'_Hirshfeld_moments_muB": [0.0], "moment_of_the_cell_muB": 5.1, "work_function_eV": 4.97}}, "free_atom's_unpaired_electrons": {"PBEsol": 4.0, "r²SCAN+rVV10": 4.0, "RPBE": 4.0}, "bulk_metal_cohesive_energy_eV": {"PBEsol": 7.77, "r²SCAN+rVV10": 6.67, "RPBE": 5.98}, "clean_slab_in_PBEsol": {"work_function_eV": 5.39}, "other_runs": "Those of the lone adatom, the clean slab and the other references are in this pair's record of two atoms, and each smaller cluster's in its own.", "notes_on_the_results": {"doubts": ["The lone adatom is only metastable. A separate search found one that stretches or opens a bond of the surface, and is more strongly bound by 0.75 eV in r²SCAN+rVV10 (17% of its binding) and 1.26 eV in RPBE (29% of its binding).", "With 2 and 3 Ru a reacted structure lies lower in PBEsol, so the intact ones that the energies use are only metastable.", "The program questioned the state or energy of the flat cluster of 5 in r²SCAN+rVV10 (lower_energy_magnetic_state).", "The clean slab is magnetic in PBEsol, r²SCAN+rVV10 and RPBE, which may be an artefact, and the energies there include whatever of that magnetism the metal quenches."]}, "run_times": ["relaxations with a learned potential, and not DFT, 5 runs (114 atoms): 2 to 38 s each on one shared H100.", "search for a cluster's structures on the learned potential PET-MAD-S v1.6.0 (114 atoms): 1,196 s on 8 vCPUs (AMD EPYC).", "search for a cluster's structures on the learned potential PET-OMat-S v1.0.0 (114 atoms): 861 s on 8 vCPUs (AMD EPYC).", "PBEsol points of a first look at a cluster, in the DFT code, 11 runs (114 atoms): 166 to 279 s each on 16 vCPUs (AMD EPYC, Intel Xeon).", "PBEsol points of a first look at a cluster (first steps chosen on PET-MAD-S v1.6.0, corrected to them), in the DFT code, 7 runs (114 atoms): 192 to 412 s each on 16 vCPUs (AMD EPYC, Intel Xeon).", "PBEsol points of a first look at a cluster (first steps chosen on PET-OMat-S v1.0.0, corrected to them), in the DFT code, 5 runs (114 atoms): 194 to 877 s each on 16 vCPUs (AMD EPYC, Intel Xeon).", "PBEsol points that relax a cluster (first steps chosen on PET-MAD-S v1.6.0, corrected to them), in the DFT code, 2 runs (114 atoms): 86 to 164 s each on 16 vCPUs (AMD EPYC).", "PBEsol points that relax a cluster, in the DFT code, 2 runs (114 atoms): 219 to 1,176 s each on 16 vCPUs (AMD EPYC, Intel Xeon).", "PBEsol points that relax a cluster (first steps chosen on PET-OMat-S v1.0.0, corrected to them), in the DFT code, 2 runs (114 atoms): 94 to 598 s each on 16 vCPUs (AMD EPYC, Intel Xeon).", "PBEsol points that relax a cluster, with the search for lower states, in the DFT code (114 atoms): 825 s on 32 vCPUs (AMD EPYC).", "PBEsol points that relax a cluster, with the search for lower states (first steps chosen on PET-MAD-S v1.6.0, corrected to them), in the DFT code, 2 runs (114 atoms): 559 to 633 s each on 32 vCPUs (AMD EPYC, Intel Xeon).", "r²SCAN+rVV10 points that relax a cluster, with the search for lower states, in the DFT code (114 atoms): 2,097 s on 32 vCPUs (AMD EPYC).", "RPBE points that relax a cluster, with the search for lower states, in the DFT code (114 atoms): 1,372 s on 32 vCPUs (AMD EPYC).", "PBEsol single points of a cluster lifted off its slab, with the search for lower states, in the DFT code, 2 runs (6 atoms): 149 to 233 s each on 8 vCPUs (Intel Xeon).", "r²SCAN+rVV10 points that relax a cluster, with the search for lower states (first steps chosen on PET-MAD-S v1.6.0, corrected to them), in the DFT code (114 atoms): 572 s on 32 vCPUs (AMD EPYC).", "RPBE points that relax a cluster, with the search for lower states (first steps chosen on PET-MAD-S v1.6.0, corrected to them), in the DFT code (114 atoms): 469 s on 32 vCPUs (AMD EPYC)."]}